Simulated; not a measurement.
{"material": "R-3c IrF₃(01-12) on P4/mbm RbAlF₄(001)", "family": "junctions of semiconductors and insulators", "design": {"substrate": "RbAlF4", "film": "IrF3", "fit": 1}, "method": "One abrupt interface between two stoichiometric slabs in vacuum, at 0 K, with the film strained to the substrate. Indices are on the axes of each space group's standard setting. Each crystal was relaxed beforehand in r²SCAN+rVV10 in VASP. The learned potential PET-MAD ranked its faces and endings, and with D3 chose the arrangement, and but for magnetic metals and some other magnets set the film's thinning and inner displacements and each slab's far face, which DFT holds as they are. r²SCAN+rVV10 in our DFT code (PAW, 480 eV, dipole correction) relaxed up to 6 Å on each side of the interface, and the same atoms of each slab alone, for up to three pairs of endings. The values are those of the pair with the highest work of separation less the cost of its two cuts, which is the potential's less what the bare slabs gain in DFT. Band edges are those of the unstrained bulk crystals in HSE06, plus any spin–orbit shift from r²SCAN in VASP, lined up by the atoms' potentials in each slab's middle, and followed to the interface along any field there.", "check_against_measurements": {"summary": "The valence offsets were compared with published measurements on 103 pairs, whatever face was measured, and the conduction offsets on 40, many of them derived from measured gaps. They were 0.91 and 0.93 eV off (root mean square). Half of the valence offsets were within 0.38 eV, but 19 missed by over 1 eV, and the worst by 3.9 eV. Sorted afterwards, those with a face that is said to be made neutral by a partly filled plane, or with a warning of a field, did no better than predicting no change, and those with a gap of over 6 eV were about 1.2 eV off. The work and the dipole are unchecked. About a fifth of the library was added after this comparison: most of its magnets, ordered alloys and semimetals, every crystal of over 24 atoms, and those with Pr, Nd or a noble gas.", "properties": {"valence offset": {"bar": "missed, with a mean error in a change of 0.92 eV, against a bar of 0.35 and 1.76 for predicting no change", "least_change_taken_as_resolved": "0.95 eV"}, "conduction offset": {"bar": "missed, with a mean error in a change of 0.70 eV, against a bar of 0.35 and 1.42 for predicting no change", "least_change_taken_as_resolved": "0.95 eV"}}}, "known_limit": "Our DFT code often warns that a k-mesh, which is shifted off Γ, lacks the crystal's symmetry. For 107 bulk crystals with that warning, the HSE06 gaps were within 0.1 eV of VASP's. Its effect on the slabs is untested.", "warnings": ["Nothing tests how far the two crystals would react in time, or whether this interface could be grown. Other faces, endings or oxygen contents can give very different values."], "caution": "Some of these results are doubtful; see the notes after them.", "substrate": {"formula": "RbAlF4", "space_group": "P4/mbm", "lattice_lengths_A": [5.074, 5.074, 6.233], "face": "(001)", "cells_in_the_ending": 1, "outer_planes_before_relaxing": "Rb, F₂ at 1.4 Å (the cut goes through a plane of Rb₂, and leaves it partly filled, with Rb)", "on_the_relaxed_bare_face": "each element's outermost atom lies at a depth of 0.0 Å for Rb, 0.8 Å for F and 2.6 Å for Al", "hse06_gap_eV": 9.66, "r2scan_rvv10_gap_without_spin_orbit_coupling_eV": 8.23, "spin_orbit_coupling_included": true, "bare_ionisation_energy_eV": 7.4, "bare_electron_affinity_eV": -2.26}, "film": {"formula": "IrF3", "space_group": "R-3c", "lattice_lengths_A": [4.888, 4.888, 13.604], "face": "(01-12)", "cells_in_the_ending": 1, "outer_planes_before_relaxing": "F, F₂ at 1.2 Å, Ir₂ at 1.8 Å, F₂ at 2.4 Å (the cut goes through a plane of F₂, and leaves it partly filled, with F)", "on_the_relaxed_bare_face": "each element's outermost atom lies at a depth of 0.0 Å for F and 1.7 Å for Ir", "note": "The lattice lengths are the unstrained crystal's, and the bare levels the strained film's.", "hse06_gap_eV": 3.23, "r2scan_rvv10_gap_without_spin_orbit_coupling_eV": 1.74, "spin_orbit_coupling_included": true, "bare_ionisation_energy_eV": 8.37, "bare_electron_affinity_eV": 5.14}, "fit": "1 cell of IrF₃(01-12) on 1 of RbAlF₄(001), with [01-1-1] along [100], in 25.8 Å² and 84 atoms; the film is strained by +3.8% and −5.0% in the plane and +0.4% along its normal", "values": {"valence_offset_eV": -0.24, "conduction_offset_eV": -6.67, "work_of_separation_J_per_m2": 0.15, "shortest_distance_across_A": 2.92, "interface_dipole_eV": 0.74, "alignment": "staggered (type II), with the lower conduction edge in IrF₃ and the higher valence edge in RbAlF₄"}, "standard_errors": {}, "definitions": {"valence_offset_eV": "The film's valence edge less the substrate's.", "conduction_offset_eV": "The film's conduction edge less the substrate's.", "work_of_separation_J_per_m2": "The energy to part the interface into two relaxed slabs, with the film still strained.", "shortest_distance_across_A": "The shortest distance between an atom of the substrate and one of the film.", "interface_dipole_eV": "How far joining raises the film's levels against the substrate's, from where a common vacuum level puts them."}, "search": ["the learned potential PET-MAD, with D3's dispersion, relaxed 32 placings, and has a work of separation of 0.38 J/m² for this one", "RbAlF₄ ends, before relaxing and in one cell of its face, in Rb, F₂ at 1.4 Å (the cut goes through a plane of Rb₂, and leaves it partly filled, with Rb)", "IrF₃ ends, before relaxing and in one cell of its face, in F, F₂ at 1.2 Å, Ir₂ at 1.8 Å, F₂ at 2.4 Å (the cut goes through a plane of F₂, and leaves it partly filled, with F)"], "other_endings": [], "bonding": "shortest distance across 2.92 Å (F–Rb, the film's atom first); contacts within 1.17 times their covalent radii and 0.7 Å of both atoms' shortest: F–Rb 3.9 per nm² at 2.92 Å", "structure": {"cell_A": [[5.074, 0.0, 0.0], [0.0, 5.074, 0.0], [0.0, 0.0, 56.0]], "symbols": "Rb F F Al Al F F F F F F Rb Rb F F Al Al F F F F F F Rb Rb F F Al Al F F F F F F Rb F F F Ir Ir F F F F F F Ir Ir F F F F F F Ir Ir F F F F F F Ir Ir F F F F F F Ir Ir F F F F F F Ir Ir F F F", "substrate_atoms": 36, "positions_from_the_learned_potential_A": [[5.07, 2.53, 7.27], [5.06, 5.07, 8.07], [2.53, 2.54, 8.07], [5.07, 5.07, 9.84], [2.53, 2.54, 9.84], [4.05, 1.52, 9.84], [1.01, 3.55, 9.84], [3.56, 4.04, 9.85], [1.5, 1.03, 9.84], [5.07, 0.0, 11.6], [2.53, 2.53, 11.6], [0.0, 2.54, 12.99], [2.54, 0.0, 12.99], [0.0, 0.0, 14.34], [2.54, 2.54, 14.34], [0.0, 0.0, 16.11], [2.54, 2.54, 16.11], [4.05, 1.52, 16.11], [1.02, 3.56, 16.11], [3.56, 4.05, 16.11], [1.52, 1.02, 16.11], [0.0, 0.0, 17.87], [2.54, 2.54, 17.87], [0.0, 2.54, 19.22], [2.54, 0.0, 19.22], [5.07, 0.01, 20.52], [2.55, 2.52, 20.52], [0.0, 5.07, 22.31], [2.54, 2.53, 22.31], [4.04, 1.49, 22.28], [1.04, 3.57, 22.22], [3.56, 4.05, 22.25], [1.52, 1.01, 22.27], [0.01, 5.04, 24.06], [2.52, 2.55, 24.05], [2.54, 0.02, 25.04], [2.49, 1.22, 48.73], [3.02, 3.75, 47.75], [0.49, 4.57, 47.76], [2.17, 0.35, 47.05], [4.69, 2.89, 47.06], [1.33, 2.04, 46.42], [3.87, 1.16, 46.42], [4.48, 3.64, 45.24], [1.93, 4.48, 45.24], [0.03, 1.06, 44.08], [2.56, 1.93, 44.07], [4.26, 2.76, 43.43], [1.73, 0.23, 43.43], [3.42, 4.46, 42.78], [0.88, 3.6, 42.78], [1.52, 1.09, 41.62], [4.07, 1.9, 41.62], [2.15, 3.6, 40.46], [4.69, 4.46, 40.47], [1.31, 0.22, 39.81], [3.85, 2.76, 39.82], [0.47, 1.93, 39.17], [3.01, 1.07, 39.17], [3.65, 3.62, 38.01], [1.12, 4.43, 38.01], [4.28, 1.06, 36.85], [1.74, 1.92, 36.86], [3.44, 2.76, 36.2], [0.9, 0.22, 36.2], [2.6, 4.46, 35.56], [0.06, 3.6, 35.56], [0.7, 1.09, 34.4], [3.25, 1.9, 34.4], [1.33, 3.6, 33.24], [3.87, 4.46, 33.25], [0.49, 0.23, 32.59], [3.02, 2.76, 32.59], [4.72, 1.93, 31.95], [2.18, 1.07, 31.94], [2.81, 3.59, 30.78], [0.27, 4.44, 30.78], [3.4, 0.98, 29.6], [0.86, 1.86, 29.59], [2.56, 2.68, 28.95], [0.03, 0.14, 28.96], [1.7, 4.34, 28.24], [4.23, 3.55, 28.22], [2.25, 1.84, 27.25]], "relaxed_positions_A": [[5.07, 2.53, 7.27], [5.06, 5.07, 8.07], [2.53, 2.54, 8.07], [5.07, 5.07, 9.84], [2.53, 2.54, 9.84], [4.05, 1.52, 9.84], [1.01, 3.55, 9.84], [3.56, 4.04, 9.85], [1.5, 1.03, 9.84], [5.07, 0.0, 11.6], [2.53, 2.53, 11.6], [0.0, 2.54, 12.99], [2.54, 0.0, 12.99], [0.0, 0.0, 14.34], [2.54, 2.54, 14.34], [0.0, 0.0, 16.11], [2.54, 2.54, 16.11], [4.05, 1.52, 16.11], [1.02, 3.56, 16.11], [3.56, 4.05, 16.11], [1.52, 1.02, 16.11], [0.0, 0.0, 17.87], [2.54, 2.54, 17.87], [0.0, 2.54, 19.22], [2.54, 0.0, 19.22], [5.07, 0.0, 20.58], [2.54, 2.53, 20.58], [-0.0, 5.07, 22.35], [2.53, 2.53, 22.35], [4.04, 1.5, 22.33], [1.02, 3.56, 22.32], [3.55, 4.06, 22.33], [1.52, 1.0, 22.34], [-0.01, 5.06, 24.11], [2.53, 2.53, 24.1], [2.53, -0.01, 24.97], [2.47, 1.25, 48.67], [2.99, 3.79, 47.69], [0.47, 4.6, 47.71], [2.15, 0.38, 47.0], [4.67, 2.92, 47.01], [1.31, 2.08, 46.36], [3.85, 1.2, 46.37], [4.46, 3.67, 45.18], [1.9, 4.51, 45.19], [0.01, 1.09, 44.02], [2.54, 1.96, 44.02], [4.24, 2.79, 43.38], [1.7, 0.26, 43.37], [3.4, 4.5, 42.72], [0.86, 3.64, 42.73], [1.5, 1.12, 41.57], [4.05, 1.93, 41.56], [2.13, 3.63, 40.4], [4.67, 4.5, 40.41], [1.29, 0.26, 39.76], [3.83, 2.8, 39.76], [0.45, 1.96, 39.11], [2.98, 1.1, 39.12], [3.63, 3.66, 37.96], [1.1, 4.47, 37.95], [4.25, 1.1, 36.79], [1.72, 1.96, 36.8], [3.41, 2.79, 36.15], [0.88, 0.26, 36.15], [2.57, 4.5, 35.5], [0.03, 3.64, 35.51], [0.68, 1.12, 34.35], [3.22, 1.93, 34.34], [1.31, 3.63, 33.18], [3.84, 4.5, 33.19], [0.47, 0.26, 32.54], [3.01, 2.8, 32.54], [4.71, 1.97, 31.9], [2.17, 1.09, 31.9], [2.81, 3.64, 30.74], [0.26, 4.45, 30.75], [3.45, 0.99, 29.61], [0.9, 1.83, 29.59], [2.58, 2.67, 28.93], [0.05, 0.13, 28.92], [1.7, 4.32, 28.21], [4.24, 3.54, 28.22], [2.26, 1.77, 27.26]], "largest_force_eV_per_A": 0.039}, "notes_on_the_results": {"warnings": ["The slab of RbAlF₄ carries a field, by which its levels are put 0.13 eV higher at the interface than in its middle. The values are less sure for that.", "RbAlF₄'s bare levels, and so the dipole, are those of its partly filled plane, and may be far from a real surface's. So may the line-up, where the crystals hardly bond.", "Alone, the slab of IrF₃ has states deep in its gap, as a face that isn't fully reconstructed does. Its bare levels, the dipole and the work may therefore be far from a real surface's, and so may the line-up where the crystals hardly bond."]}, "run_times": ["structure search with the learned potential PET-MAD and D3 (84 atoms): 232 s on 16 vCPUs (AMD EPYC).", "r²SCAN+rVV10 potentials and edges of a bulk crystal in our DFT code, 2 runs (8 to 12 atoms): 5 to 7 s each on 16 vCPUs (AMD EPYC).", "HSE06 band edges of a bulk crystal in our DFT code, 2 runs (8 to 12 atoms): 9 s each on 16 vCPUs (AMD EPYC).", "r²SCAN+rVV10 relaxation of a slab in our DFT code, 3 runs (36 to 84 atoms): 27 to 259 s each on 16 vCPUs (AMD EPYC).", "r²SCAN+rVV10 single point of a slab in our DFT code, 3 runs (36 to 84 atoms): 10 to 77 s each on 16 vCPUs (AMD EPYC)."]}